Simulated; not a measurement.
{"material": "P-43m Cu₃TaSe₄(110) on P-4m2 CdZnTe₂(100) [zincblende (110)]", "family": "junctions of semiconductors and insulators", "design": {"substrate": "CdZnTe2", "film": "Cu3TaSe4", "fit": 1}, "method": "One abrupt interface between two stoichiometric slabs in vacuum, at 0 K, with the film strained to the substrate. Indices are on the axes of each space group's standard setting. Each crystal was relaxed beforehand in r²SCAN+rVV10 in VASP. The learned potential PET-MAD ranked its faces and endings, and with D3 chose the arrangement, and but for magnetic metals and some other magnets set the film's thinning and inner displacements and each slab's far face, which DFT holds as they are. r²SCAN+rVV10 in our DFT code (PAW, 480 eV, dipole correction) relaxed up to 6 Å on each side of the interface, and the same atoms of each slab alone, for up to three pairs of endings. The values are those of the pair with the highest work of separation less the cost of its two cuts, which is the potential's less what the bare slabs gain in DFT. Band edges are those of the unstrained bulk crystals in HSE06, plus any spin–orbit shift from r²SCAN in VASP, lined up by the atoms' potentials in each slab's middle, and followed to the interface along any field there.", "check_against_measurements": {"summary": "The valence offsets were compared with published measurements on 103 pairs, whatever face was measured, and the conduction offsets on 40, many of them derived from measured gaps. They were 0.91 and 0.93 eV off (root mean square). Half of the valence offsets were within 0.38 eV, but 19 missed by over 1 eV, and the worst by 3.9 eV. Sorted afterwards, those with a face that is said to be made neutral by a partly filled plane, or with a warning of a field, did no better than predicting no change, and those with a gap of over 6 eV were about 1.2 eV off. The work and the dipole are unchecked. About a fifth of the library was added after this comparison: most of its magnets, ordered alloys and semimetals, every crystal of over 24 atoms, and those with Pr, Nd or a noble gas.", "properties": {"valence offset": {"bar": "missed, with a mean error in a change of 0.92 eV, against a bar of 0.35 and 1.76 for predicting no change", "least_change_taken_as_resolved": "0.95 eV"}, "conduction offset": {"bar": "missed, with a mean error in a change of 0.70 eV, against a bar of 0.35 and 1.42 for predicting no change", "least_change_taken_as_resolved": "0.95 eV"}}}, "warnings": ["Under this face, CdZnTe₂'s ordered cell has planes with unlike shares of Cd and Zn, where a random alloy's are alike. So its bare levels and the values belong to this ordering and ending, and needn't be the alloy's.", "CdZnTe₂ is a small ordered cell, which stands for a crystal whose mixed atoms are usually disordered. Its gap and band edges may differ from a random one's by a few tenths of an eV.", "Nothing tests how far the two crystals would react in time, or whether this interface could be grown. Other faces, endings or oxygen contents can give very different values."], "caution": "Some of these results are doubtful; see the notes after them.", "substrate": {"formula": "CdZnTe2", "space_group": "P-4m2", "lattice_lengths_A": [4.431, 4.431, 6.381], "face": "(100)", "cells_in_the_ending": 1, "outer_planes_before_relaxing": "CdTe, ZnTe at 2.2 Å", "on_the_relaxed_bare_face": "each element's outermost atom lies at a depth of 0.0 Å for Te, 0.7 Å for Cd and 2.3 Å for Zn", "hse06_gap_eV": 1.53, "r2scan_rvv10_gap_without_spin_orbit_coupling_eV": 1.36, "spin_orbit_coupling_included": true, "bare_ionisation_energy_eV": 5.32, "bare_electron_affinity_eV": 3.79}, "film": {"formula": "Cu3TaSe4", "space_group": "P-43m", "lattice_lengths_A": [5.619, 5.619, 5.619], "face": "(110)", "cells_in_the_ending": 1, "outer_planes_before_relaxing": "CuSe, CuTaSe₂ at 2.0 Å (the cut goes through a plane of Cu₂Se₂, and leaves it partly filled, with CuSe)", "on_the_relaxed_bare_face": "each element's outermost atom lies at a depth of 0.0 Å for Se, 0.6 Å for Cu and 2.0 Å for Ta", "note": "The lattice lengths are the unstrained crystal's, and the bare levels the strained film's.", "hse06_gap_eV": 2.39, "r2scan_rvv10_gap_without_spin_orbit_coupling_eV": 1.74, "spin_orbit_coupling_included": true, "bare_ionisation_energy_eV": 6.37, "bare_electron_affinity_eV": 3.98}, "fit": "2 cells of Cu₃TaSe₄(110) on 3 of CdZnTe₂(100), with [1-10] along [011], in 84.8 Å² and 140 atoms; the film is strained by −1.7% and −3.4% in the plane and +2.1% along its normal", "values": {"valence_offset_eV": -0.32, "conduction_offset_eV": 0.54, "work_of_separation_J_per_m2": 0.52, "shortest_distance_across_A": 2.47, "interface_dipole_eV": 0.73, "alignment": "straddling (type I), with the lower conduction edge in CdZnTe₂ and the higher valence edge in CdZnTe₂"}, "standard_errors": {}, "definitions": {"valence_offset_eV": "The film's valence edge less the substrate's.", "conduction_offset_eV": "The film's conduction edge less the substrate's.", "work_of_separation_J_per_m2": "The energy to part the interface into two relaxed slabs, with the film still strained.", "shortest_distance_across_A": "The shortest distance between an atom of the substrate and one of the film.", "interface_dipole_eV": "How far joining raises the film's levels against the substrate's, from where a common vacuum level puts them."}, "search": ["the learned potential PET-MAD, with D3's dispersion, relaxed 32 placings of 2 pairs of endings, and has a work of separation of 0.53 J/m² for this one", "CdZnTe₂ ends, before relaxing and in one cell of its face, in CdTe, ZnTe at 2.2 Å", "Cu₃TaSe₄ ends, before relaxing and in one cell of its face, in CuSe, CuTaSe₂ at 2.0 Å (the cut goes through a plane of Cu₂Se₂, and leaves it partly filled, with CuSe)", "CdZnTe₂'s indices are on its ordered cell's axes, and its (100) is the (110) face of its parent zincblende"], "other_endings": ["in the same DFT with CdZnTe₂ ending in ZnTe, CdTe at 2.2 Å, which ranks 0.09 J/m² behind: valence offset −0.22 eV, conduction offset +0.65 eV, dipole +0.74 eV and work of separation 0.43 J/m², with a bare ionisation energy of 5.42 eV for CdZnTe₂ and Cu–Te nearest across (its joined cell's furthest atom, of Se, moved 1.20 Å; less sure, for a rearranged joined cell and a rearranged bare slab)"], "bonding": "shortest distance across 2.47 Å (Cu–Te, the film's atom first); contacts within 1.17 times their covalent radii and 0.7 Å of both atoms' shortest: Cu–Te 2.4 per nm² at 2.47–2.49 Å, Se–Cd 2.4 per nm² at 2.67–2.81 Å", "structure": {"cell_A": [[4.431, 6.381, 0.0], [-8.861, 6.381, 0.0], [0.0, 0.0, 56.0]], "symbols": "Zn Te Cd Te Zn Te Cd Te Zn Te Cd Te Zn Te Cd Te Zn Te Cd Te Zn Te Cd Te Zn Te Cd Te Zn Te Cd Te Zn Te Cd Te Zn Te Cd Te Zn Te Cd Te Zn Te Cd Te Zn Te Cd Te Zn Te Cd Te Zn Te Cd Te Se Cu Cu Ta Se Se Se Cu Cu Se Cu Ta Se Se Se Cu Cu Se Cu Ta Se Se Se Cu Cu Se Cu Ta Se Se Se Cu Cu Se Cu Ta Se Se Cu Se Se Cu Cu Ta Se Se Se Cu Cu Se Cu Ta Se Se Se Cu Cu Se Cu Ta Se Se Se Cu Cu Se Cu Ta Se Se Se Cu Cu Se Cu Ta Se Se Cu Se", "substrate_atoms": 60, "positions_from_the_learned_potential_A": [[-2.22, 9.16, 7.58], [-4.43, 8.03, 6.79], [-4.43, 6.47, 9.13], [-2.22, 11.1, 9.3], [-2.22, 9.57, 11.46], [-4.43, 8.11, 11.46], [-4.43, 6.38, 13.67], [-2.22, 11.03, 13.67], [-2.22, 9.57, 15.89], [-4.43, 8.11, 15.89], [-4.43, 6.38, 18.1], [-2.22, 11.03, 18.1], [-2.22, 9.57, 20.32], [-4.43, 8.11, 20.32], [-4.45, 6.39, 22.53], [-2.23, 11.05, 22.49], [-2.18, 9.48, 24.62], [-4.49, 8.18, 24.72], [-4.45, 6.06, 26.44], [-2.31, 10.99, 26.72], [-6.65, 9.16, 7.58], [-0.0, 1.64, 6.79], [0.0, 0.09, 9.13], [2.21, 4.72, 9.3], [2.22, 3.19, 11.46], [0.0, 1.73, 11.46], [0.0, 0.0, 13.67], [2.22, 4.65, 13.67], [2.22, 3.19, 15.89], [0.0, 1.73, 15.89], [0.0, 0.0, 18.1], [2.22, 4.65, 18.1], [2.22, 3.19, 20.32], [0.0, 1.73, 20.32], [4.4, 6.39, 22.55], [2.21, 4.62, 22.56], [2.12, 3.29, 24.88], [-0.04, 1.7, 24.8], [4.18, 6.16, 26.83], [2.11, 4.41, 27.23], [-2.22, 2.78, 7.58], [-0.0, 8.03, 6.79], [0.0, 6.47, 9.13], [-2.22, 4.72, 9.3], [-2.22, 3.19, 11.46], [-0.0, 8.11, 11.46], [0.0, 6.38, 13.67], [-2.22, 4.65, 13.67], [-2.22, 3.19, 15.89], [-0.0, 8.11, 15.89], [0.0, 6.38, 18.1], [-2.22, 4.65, 18.1], [-2.22, 3.19, 20.32], [-0.0, 8.11, 20.32], [0.03, 6.37, 22.51], [-2.22, 4.68, 22.52], [-2.19, 3.22, 24.72], [0.05, 8.1, 24.73], [0.21, 6.37, 26.93], [-2.11, 4.74, 26.92], [-4.16, 12.42, 49.21], [-6.53, 6.91, 48.65], [-0.9, 9.84, 47.19], [-3.14, 11.4, 47.2], [-5.23, 5.89, 47.02], [-3.17, 8.99, 47.24], [-6.49, 9.02, 45.12], [-4.17, 9.73, 45.16], [-6.49, 6.61, 45.09], [-4.3, 12.16, 45.18], [-3.13, 6.63, 43.11], [-5.36, 8.22, 43.1], [-3.06, 9.06, 43.1], [-5.38, 5.78, 43.1], [-4.26, 12.21, 41.06], [-6.42, 6.61, 41.07], [-4.2, 9.8, 41.08], [-6.48, 9.02, 41.08], [-0.91, 9.83, 39.05], [-3.14, 11.41, 39.04], [-5.28, 5.86, 39.04], [-3.16, 8.97, 39.05], [-6.48, 9.02, 37.01], [-4.2, 9.8, 37.01], [-6.42, 6.61, 37.02], [-4.27, 12.21, 37.02], [-3.13, 6.63, 34.99], [-5.36, 8.22, 34.99], [-3.06, 9.06, 34.99], [-5.38, 5.78, 34.99], [-4.2, 12.35, 32.94], [-6.32, 6.58, 32.95], [-4.2, 9.92, 32.97], [-6.46, 9.03, 32.97], [-1.32, 9.71, 31.3], [-3.14, 11.71, 30.82], [-5.19, 5.66, 31.02], [-3.61, 9.29, 30.63], [-2.05, 9.82, 28.9], [-8.19, 7.01, 29.19], [0.27, 9.23, 49.21], [-2.1, 3.72, 48.65], [3.53, 6.65, 47.19], [1.29, 8.21, 47.2], [-0.8, 2.7, 47.02], [1.26, 5.8, 47.24], [-2.06, 5.83, 45.12], [0.26, 6.54, 45.16], [-2.05, 3.41, 45.09], [0.13, 8.97, 45.18], [1.3, 3.44, 43.11], [-0.93, 5.03, 43.1], [1.37, 5.86, 43.1], [-0.95, 2.59, 43.1], [0.17, 9.02, 41.06], [-1.99, 3.41, 41.07], [0.23, 6.61, 41.08], [-2.05, 5.83, 41.08], [3.52, 6.63, 39.05], [1.29, 8.22, 39.04], [-0.85, 2.67, 39.04], [1.27, 5.78, 39.05], [-2.05, 5.83, 37.01], [0.23, 6.61, 37.01], [-1.99, 3.42, 37.02], [0.16, 9.02, 37.02], [1.3, 3.44, 34.99], [-0.93, 5.03, 34.99], [1.37, 5.86, 34.99], [-0.95, 2.59, 34.99], [0.0, 8.86, 33.04], [-2.21, 3.42, 33.04], [0.27, 6.46, 32.95], [-2.08, 5.83, 32.98], [-0.85, 0.66, 31.03], [1.08, 8.14, 30.95], [-1.25, 3.02, 30.84], [1.5, 5.78, 31.02], [-2.58, 3.3, 28.89], [-0.15, 8.39, 28.83]], "relaxed_positions_A": [[-2.22, 9.16, 7.58], [-4.43, 8.03, 6.79], [-4.43, 6.47, 9.13], [-2.22, 11.1, 9.3], [-2.22, 9.57, 11.46], [-4.43, 8.11, 11.46], [-4.43, 6.38, 13.67], [-2.22, 11.03, 13.67], [-2.22, 9.57, 15.89], [-4.43, 8.11, 15.89], [-4.43, 6.38, 18.1], [-2.22, 11.03, 18.1], [-2.22, 9.57, 20.32], [-4.43, 8.11, 20.32], [-4.45, 6.4, 22.54], [-2.23, 11.04, 22.49], [-2.16, 9.47, 24.62], [-4.48, 8.18, 24.72], [-4.46, 6.07, 26.46], [-2.3, 10.97, 26.73], [-6.65, 9.16, 7.58], [-0.0, 1.64, 6.79], [0.0, 0.09, 9.13], [2.21, 4.72, 9.3], [2.22, 3.19, 11.46], [0.0, 1.73, 11.46], [0.0, 0.0, 13.67], [2.22, 4.65, 13.67], [2.22, 3.19, 15.89], [0.0, 1.73, 15.89], [0.0, 0.0, 18.1], [2.22, 4.65, 18.1], [2.22, 3.19, 20.32], [0.0, 1.73, 20.32], [4.4, 6.39, 22.56], [2.21, 4.62, 22.57], [2.11, 3.3, 24.89], [-0.04, 1.7, 24.81], [4.18, 6.13, 26.81], [2.12, 4.38, 27.25], [-2.22, 2.78, 7.58], [-0.0, 8.03, 6.79], [0.0, 6.47, 9.13], [-2.22, 4.72, 9.3], [-2.22, 3.19, 11.46], [0.0, 8.11, 11.46], [0.0, 6.38, 13.67], [-2.22, 4.65, 13.67], [-2.22, 3.19, 15.89], [0.0, 8.11, 15.89], [0.0, 6.38, 18.1], [-2.22, 4.65, 18.1], [-2.22, 3.19, 20.32], [0.0, 8.11, 20.32], [0.03, 6.37, 22.51], [-2.22, 4.68, 22.52], [-2.19, 3.23, 24.73], [0.07, 8.09, 24.73], [0.23, 6.36, 26.93], [-2.11, 4.75, 26.93], [-4.17, 12.42, 49.21], [-6.54, 6.91, 48.65], [-0.91, 9.84, 47.19], [-3.15, 11.4, 47.2], [-5.24, 5.89, 47.02], [-3.18, 8.99, 47.24], [-6.5, 9.02, 45.11], [-4.18, 9.72, 45.16], [-6.5, 6.6, 45.09], [-4.31, 12.16, 45.18], [-3.14, 6.63, 43.1], [-5.37, 8.22, 43.1], [-3.07, 9.05, 43.1], [-5.39, 5.77, 43.1], [-4.27, 12.21, 41.06], [-6.43, 6.6, 41.06], [-4.21, 9.8, 41.08], [-6.49, 9.02, 41.08], [-0.92, 9.82, 39.05], [-3.15, 11.41, 39.04], [-5.29, 5.86, 39.04], [-3.17, 8.96, 39.04], [-6.49, 9.02, 37.0], [-4.21, 9.79, 37.01], [-6.43, 6.61, 37.02], [-4.28, 12.21, 37.02], [-3.14, 6.63, 34.99], [-5.37, 8.22, 34.98], [-3.07, 9.05, 34.98], [-5.39, 5.77, 34.99], [-4.22, 12.35, 32.94], [-6.34, 6.58, 32.94], [-4.24, 9.95, 32.98], [-6.47, 9.04, 32.96], [-1.29, 9.74, 31.31], [-3.14, 11.72, 30.81], [-5.18, 5.7, 31.02], [-3.58, 9.28, 30.66], [-2.02, 9.84, 28.92], [-8.19, 7.01, 29.16], [0.26, 9.23, 49.21], [-2.11, 3.72, 48.65], [3.52, 6.65, 47.19], [1.28, 8.21, 47.2], [-0.81, 2.69, 47.02], [1.25, 5.8, 47.24], [-2.06, 5.83, 45.11], [0.25, 6.53, 45.16], [-2.06, 3.41, 45.09], [0.12, 8.97, 45.18], [1.29, 3.44, 43.1], [-0.94, 5.03, 43.1], [1.36, 5.86, 43.1], [-0.96, 2.58, 43.1], [0.16, 9.02, 41.06], [-2.0, 3.41, 41.06], [0.22, 6.61, 41.08], [-2.06, 5.83, 41.08], [3.51, 6.63, 39.05], [1.28, 8.22, 39.04], [-0.86, 2.67, 39.04], [1.26, 5.77, 39.04], [-2.06, 5.83, 37.0], [0.22, 6.6, 37.01], [-2.0, 3.42, 37.02], [0.15, 9.02, 37.02], [1.29, 3.44, 34.99], [-0.94, 5.03, 34.98], [1.36, 5.86, 34.98], [-0.96, 2.58, 34.99], [0.0, 8.87, 33.05], [-2.22, 3.44, 33.03], [0.26, 6.47, 32.96], [-2.09, 5.83, 32.98], [-0.87, 0.63, 30.99], [1.07, 8.13, 30.96], [-1.24, 3.0, 30.84], [1.47, 5.77, 31.0], [-2.55, 3.31, 28.89], [-0.1, 8.42, 28.82]], "largest_force_eV_per_A": 0.029}, "notes_on_the_results": {"warnings": ["Cu₃TaSe₄'s bare levels, and so the dipole, are those of its partly filled plane, and may be far from a real surface's. So may the line-up, where the crystals hardly bond.", "The joined cell has rearranged, moving an atom of Cu in Cu₃TaSe₄ by 3.2 Å, and another search could end elsewhere.", "Alone, the slab of Cu₃TaSe₄ has rearranged, moving an atom of Cu by 3.8 Å. Its bare levels are that slab's, and the work is measured against it."]}, "run_times": ["structure search with the learned potential PET-MAD and D3 (140 atoms): 489 s on 16 vCPUs (Intel Xeon).", "r²SCAN+rVV10 potentials and edges of a bulk crystal in our DFT code, 2 runs (4 to 8 atoms): 5 s each on 16 vCPUs (AMD EPYC).", "HSE06 band edges of a bulk crystal in our DFT code, 2 runs (4 to 8 atoms): 8 to 12 s each on 16 vCPUs (AMD EPYC).", "r²SCAN+rVV10 relaxation of a slab in our DFT code, 5 runs (60 to 140 atoms): 31 to 437 s each on 16 vCPUs (AMD EPYC, Intel Xeon).", "r²SCAN+rVV10 single point of a slab in our DFT code, 5 runs (60 to 140 atoms): 45 to 533 s each on 16 vCPUs (AMD EPYC, Intel Xeon)."]}